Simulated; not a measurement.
{"material": "LiPd", "structure_type": "space group P-6m2", "space_group": "P-6m2 (187)", "method": "Plane-wave PAW DFT, on a perfect, fully ordered crystal. r²SCAN, PBEsol and RPBE each relaxed it at 0 K within its space group, and searched its primitive cell for a lower electronic or magnetic state. Each keeps its own lattice. The main method is r²SCAN, whose lattice and moments any further method takes, with no such search. Spin–orbit coupling is left out unless it's named. The values are thermal means at 295 K over the interpolated bands' Fermi surface, of both spins. ρλ is the resistivity times the mean free path if every state has the same path, and at equal specularity and reflection a lower one usually means that walls and grain boundaries cost less. Its mean is that of the mean conductivity. The ballistic conductance is per area of the named plane. Sheets are counted in the double-zone scheme where the space group sticks bands together. These values have no lab check of their own.", "conventional_cell_by_method": {"r²SCAN": {"a_A": 2.7716, "c_A": 4.1253}, "PBEsol": {"a_A": 2.7418, "c_A": 4.1452}, "RPBE": {"a_A": 2.8313, "c_A": 4.2143}}, "primitive_cell_in_r²SCAN": {"vectors_A": [[2.7716, 0.0, 0.0], [-1.3858, 2.4003, 0.0], [0.0, 0.0, 4.1253]], "fractional_sites": [["Li", 0.0, 0.0, 0.0], ["Pd", 0.3333, 0.6667, 0.5]]}, "by_method": {"r²SCAN": {"rho_lambda_1e-16_ohm_m2": {"along a": 8.96, "along c": 34.7, "mean": 11.9}, "ballistic_conductance_1e15_S_m2": {"(0001)": 0.257, "(10-10)": 0.723, "(11-20)": 0.768, "(10-11)": 0.649, "mean over all planes": 0.63}, "area_of_both_spins_per_A2": 25.7, "mean_speed_1e5_m_s": 9.6, "states_per_eV_and_atom": 0.257}, "PBEsol": {"rho_lambda_1e-16_ohm_m2": {"along a": 7.68, "along c": 31.9, "mean": 10.3}, "ballistic_conductance_1e15_S_m2": {"(0001)": 0.272, "(10-10)": 0.847, "(11-20)": 0.889, "(10-11)": 0.76, "mean over all planes": 0.729}, "area_of_both_spins_per_A2": 29.7, "mean_speed_1e5_m_s": 8.46, "states_per_eV_and_atom": 0.356}, "RPBE": {"rho_lambda_1e-16_ohm_m2": {"along a": 9.38, "along c": 34.5, "mean": 12.4}, "ballistic_conductance_1e15_S_m2": {"(0001)": 0.256, "(10-10)": 0.691, "(11-20)": 0.736, "(10-11)": 0.623, "mean over all planes": 0.606}, "area_of_both_spins_per_A2": 24.7, "mean_speed_1e5_m_s": 8.69, "states_per_eV_and_atom": 0.292}, "r²SCAN with spin–orbit coupling": {"rho_lambda_1e-16_ohm_m2": {"along a": 8.99, "along c": 35.0, "mean": 12.0}, "ballistic_conductance_1e15_S_m2": {"(0001)": 0.255, "(10-10)": 0.72, "(11-20)": 0.765, "(10-11)": 0.647, "mean over all planes": 0.627}, "area_of_both_spins_per_A2": 25.6, "mean_speed_1e5_m_s": 9.47, "states_per_eV_and_atom": 0.258}, "LAK": {"rho_lambda_1e-16_ohm_m2": {"along a": 9.38, "along c": 30.9, "mean": 12.2}, "ballistic_conductance_1e15_S_m2": {"(0001)": 0.284, "(10-10)": 0.692, "(11-20)": 0.741, "(10-11)": 0.627, "mean over all planes": 0.614}, "area_of_both_spins_per_A2": 25.0, "mean_speed_1e5_m_s": 9.9, "states_per_eV_and_atom": 0.222}, "TASK": {"rho_lambda_1e-16_ohm_m2": {"along a": 9.32, "along c": 38.1, "mean": 12.5}, "ballistic_conductance_1e15_S_m2": {"(0001)": 0.242, "(10-10)": 0.691, "(11-20)": 0.738, "(10-11)": 0.62, "mean over all planes": 0.602}, "area_of_both_spins_per_A2": 24.5, "mean_speed_1e5_m_s": 10.8, "states_per_eV_and_atom": 0.2}, "HSE06": {"rho_lambda_1e-16_ohm_m2": {"along a": 9.49, "along c": 32.6, "mean": 12.4}, "ballistic_conductance_1e15_S_m2": {"(0001)": 0.274, "(10-10)": 0.682, "(11-20)": 0.73, "(10-11)": 0.618, "mean over all planes": 0.603}, "area_of_both_spins_per_A2": 24.6, "mean_speed_1e5_m_s": 11.7, "states_per_eV_and_atom": 0.183}}, "mean_rho_lambda": {"range_across_methods_as_percent_of_their_mean": 18.0, "over_copper's_in_the_same_functional": {"r²SCAN": 1.81, "PBEsol": 1.58, "RPBE": 1.79, "r²SCAN with spin–orbit coupling": 1.82, "LAK": 1.85, "TASK": 1.9, "HSE06": 1.89}}, "sheets_in_r²SCAN_at_0_K_with_at_least_1_percent_of_the_area": [{"copies": 1, "form": "open", "percent_of_the_area": 79.0, "mean_speed_1e5_m_s": 10.3}, {"copies": 1, "form": "closed, around electrons", "percent_of_the_area": 21.0, "mean_speed_1e5_m_s": 7.78}], "percent_of_the_projected_states_within_0.1_eV_of_the_Fermi_level_in_r²SCAN": {"Li s": 18, "Li p": 1, "Pd s": 13, "Pd p": 2, "Pd d": 65}, "run_times": ["r²SCAN relaxation of the crystal, with a search for lower electronic states, in the DFT code (2 atoms): 35 s on 32 vCPUs (Intel Xeon).", "PBEsol relaxation of the crystal, with a search for lower electronic states, in the DFT code (2 atoms): 26 s on 32 vCPUs (Intel Xeon).", "RPBE relaxation of the crystal, with a search for lower electronic states, in the DFT code (2 atoms): 16 s on 32 vCPUs (AMD EPYC).", "r²SCAN Fermi surface, in the DFT code (2 atoms): 13 s on 16 vCPUs (Intel Xeon 6975P-C).", "PBEsol Fermi surface, in the DFT code (2 atoms): 6 s on 16 vCPUs (Intel Xeon 6975P-C).", "RPBE Fermi surface, in the DFT code (2 atoms): 5 s on 16 vCPUs (Intel Xeon 6975P-C).", "r²SCAN with spin–orbit coupling Fermi surface, in the DFT code (2 atoms): 17 s on 16 vCPUs (AMD EPYC 9755).", "LAK Fermi surface, in the DFT code (2 atoms): 10 s on 16 vCPUs (AMD EPYC 9755).", "TASK Fermi surface, in the DFT code (2 atoms): 8 s on 16 vCPUs (Intel Xeon 6975P-C).", "HSE06 Fermi surface, in the DFT code (2 atoms): 17 s on 16 vCPUs (AMD EPYC 9755)."]}